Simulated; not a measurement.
{"material": "F-43m GaSb(110) on I-43d Bi₄Si₃O₁₂(110)", "family": "junctions of semiconductors and insulators", "design": {"substrate": "Bi4Si3O12", "film": "GaSb", "fit": 1}, "method": "One abrupt interface between two stoichiometric slabs in vacuum, at 0 K, with the film strained to the substrate. Indices are on the axes of each space group's standard setting. Each crystal was relaxed beforehand in r²SCAN+rVV10 in VASP. The learned potential PET-MAD ranked its faces and endings, and with D3 chose the arrangement, and but for magnetic metals and some other magnets set the film's thinning and inner displacements and each slab's far face, which DFT holds as they are. r²SCAN+rVV10 in our DFT code (PAW, 480 eV, dipole correction) relaxed up to 6 Å on each side of the interface, and the same atoms of each slab alone, for up to three pairs of endings. The values are those of the pair with the highest work of separation less the cost of its two cuts, which is the potential's less what the bare slabs gain in DFT. Band edges are those of the unstrained bulk crystals in HSE06, plus any spin–orbit shift, lined up by the atoms' potentials in each slab's middle, and followed to the interface along any field there. The spin–orbit shifts of Bi₄Si₃O₁₂ are HSE06's own, on that build. They're how far the whole zone's edges move, against the mean potential, when the coupling is turned on. The spin–orbit shifts of GaSb are from r²SCAN in VASP.", "check_against_measurements": {"summary": "The valence offsets were compared with published measurements on 103 pairs, whatever face was measured, and the conduction offsets on 40, many of them derived from measured gaps. They were 0.91 and 0.93 eV off (root mean square). Half of the valence offsets were within 0.38 eV, but 19 missed by over 1 eV, and the worst by 3.9 eV. Sorted afterwards, those with a face that is said to be made neutral by a partly filled plane, or with a warning of a field, did no better than predicting no change, and those with a gap of over 6 eV were about 1.2 eV off. The work and the dipole are unchecked. About a fifth of the library was added after this comparison: most of its magnets, ordered alloys and semimetals, every crystal of over 24 atoms, and those with Pr, Nd or a noble gas.", "properties": {"valence offset": {"bar": "missed, with a mean error in a change of 0.92 eV, against a bar of 0.35 and 1.76 for predicting no change", "least_change_taken_as_resolved": "0.95 eV"}, "conduction offset": {"bar": "missed, with a mean error in a change of 0.70 eV, against a bar of 0.35 and 1.42 for predicting no change", "least_change_taken_as_resolved": "0.95 eV"}}}, "known_limit": "Our DFT code often warns that a k-mesh, which is shifted off Γ, lacks the crystal's symmetry. For 107 bulk crystals with that warning, the HSE06 gaps were within 0.1 eV of VASP's. Its effect on the slabs is untested.", "warnings": ["Only those faces of Bi₄Si₃O₁₂ that have small cells were tried, so it may have one of lower energy.", "Nothing tests how far the two crystals would react in time, or whether this interface could be grown. Other faces, endings or oxygen contents can give very different values."], "caution": "Some of these results are doubtful; see the notes after them.", "substrate": {"formula": "Bi4Si3O12", "space_group": "I-43d", "lattice_lengths_A": [10.239, 10.239, 10.239], "face": "(110)", "cells_in_the_ending": 1, "outer_planes_before_relaxing": "O, Bi at 0.6 Å, O at 1.1 Å, BiSiO₂ at 1.7 Å (the cut goes through a plane of Bi₂, and leaves it partly filled, with Bi)", "on_the_relaxed_bare_face": "each element's outermost atom lies at a depth of 0.0 Å for O, 0.7 Å for Bi and 1.3 Å for Si", "hse06_gap_eV": 4.69, "r2scan_rvv10_gap_without_spin_orbit_coupling_eV": 4.54, "spin_orbit_coupling_included": true, "bare_ionisation_energy_eV": 7.23, "bare_electron_affinity_eV": 2.54}, "film": {"formula": "GaSb", "space_group": "F-43m", "lattice_lengths_A": [6.11, 6.11, 6.11], "face": "(110)", "cells_in_the_ending": 1, "outer_planes_before_relaxing": "GaSb, GaSb at 2.2 Å", "on_the_relaxed_bare_face": "each element's outermost atom lies at a depth of 0.0 Å for Sb and 0.8 Å for Ga", "note": "The lattice lengths are the unstrained crystal's, and the bare levels the strained film's.", "hse06_gap_eV": 0.61, "r2scan_rvv10_gap_without_spin_orbit_coupling_eV": 0.49, "spin_orbit_coupling_included": true, "bare_ionisation_energy_eV": 4.48, "bare_electron_affinity_eV": 3.86}, "fit": "6 cells of GaSb(110) on 2 of Bi₄Si₃O₁₂(110), with [1-1-1] along [001], in 148.3 Å² and 322 atoms; the film is strained by −3.2% and −3.2% in the plane and +2.2% along its normal", "values": {"valence_offset_eV": 2.99, "conduction_offset_eV": -1.08, "work_of_separation_J_per_m2": 0.45, "shortest_distance_across_A": 1.84, "interface_dipole_eV": 0.24, "alignment": "straddling (type I), with the lower conduction edge in GaSb and the higher valence edge in GaSb"}, "standard_errors": {}, "definitions": {"valence_offset_eV": "The film's valence edge less the substrate's.", "conduction_offset_eV": "The film's conduction edge less the substrate's.", "work_of_separation_J_per_m2": "The energy to part the interface into two relaxed slabs, with the film still strained.", "shortest_distance_across_A": "The shortest distance between an atom of the substrate and one of the film.", "interface_dipole_eV": "How far joining raises the film's levels against the substrate's, from where a common vacuum level puts them."}, "search": ["the learned potential PET-MAD, with D3's dispersion, relaxed 32 placings, and has a work of separation of 0.47 J/m² for this one", "Bi₄Si₃O₁₂ ends, before relaxing and in one cell of its face, in O, Bi at 0.6 Å, O at 1.1 Å, BiSiO₂ at 1.7 Å (the cut goes through a plane of Bi₂, and leaves it partly filled, with Bi)", "GaSb ends, before relaxing and in one cell of its face, in GaSb, GaSb at 2.2 Å"], "other_endings": [], "bonding": "shortest distance across 1.84 Å (Ga–O, the film's atom first); contacts within 1.17 times their covalent radii and 0.7 Å of both atoms' shortest: Ga–O 1.3 per nm² at 1.84–1.88 Å, Sb–Bi 1.3 per nm² at 3.00–3.20 Å", "structure": {"cell_A": [[5.911, 8.36, 0.0], [-11.823, 8.36, 0.0], [0.0, 0.0, 57.6]], "symbols": "O Bi O Si O O Bi O O Si O O Bi O O Si O O Bi Bi O O Si O O Bi O O Si O O Bi O O Si O O Bi Bi O O Si O O Bi O O Si O O Bi O O Si O O Bi Bi O O Si O O Bi O O Si O O Bi O O Si O O Bi Bi O O Si O O Bi O O Si O O Bi O O Si O Bi O O Bi O Si O O Bi O O Si O O Bi O O Si O O Bi Bi O O Si O O Bi O O Si O O Bi O O Si O O Bi Bi O O Si O O Bi O O Si O O Bi O O Si O O Bi Bi O O Si O O Bi O O Si O O Bi O O Si O O Bi Bi O O Si O O Bi O O Si O O Bi O O Si O Bi O Ga Sb Ga Sb Ga Sb Ga Sb Ga Sb Ga Sb Ga Sb Ga Sb Ga Sb Ga Sb Ga Sb Ga Sb Ga Sb Ga Sb Ga Sb Ga Sb Ga Sb Ga Sb Ga Sb Ga Sb Ga Sb Ga Sb Ga Sb Ga Sb Ga Sb Ga Sb Ga Sb Ga Sb Ga Sb Ga Sb Ga Sb Ga Sb Ga Sb Ga Sb Ga Sb Ga Sb Ga Sb Ga Sb Ga Sb Ga Sb Ga Sb Ga Sb Ga Sb Ga Sb Ga Sb Ga Sb Ga Sb Ga Sb Ga Sb Ga Sb Ga Sb Ga Sb Ga Sb Ga Sb Ga Sb Ga Sb Ga Sb Ga Sb Ga Sb Ga Sb Ga Sb Ga Sb Ga Sb Ga Sb Ga Sb Ga Sb", "substrate_atoms": 190, "positions_from_the_learned_potential_A": [[-1.24, 4.66, 7.21], [-6.41, 13.18, 7.93], [-7.72, 11.58, 8.17], [-0.74, 3.81, 8.49], [-0.19, 2.3, 8.36], [-5.17, 12.06, 9.25], [0.67, 7.05, 8.83], [-7.64, 9.06, 9.08], [4.49, 8.1, 9.33], [-8.01, 10.59, 9.43], [0.28, 4.7, 9.44], [-9.59, 10.73, 9.87], [0.36, 1.0, 9.88], [-6.96, 13.91, 10.01], [2.39, 6.4, 9.86], [3.93, 6.91, 10.23], [-0.51, 7.37, 10.55], [-7.22, 11.0, 10.81], [-5.74, 12.49, 11.4], [1.61, 4.24, 11.12], [0.07, 2.56, 11.61], [3.82, 7.35, 11.8], [-0.73, 6.8, 12.07], [-5.27, 14.86, 12.27], [0.09, 5.42, 12.31], [-6.94, 9.03, 12.33], [-5.26, 10.43, 12.61], [-7.31, 12.96, 12.86], [-0.73, 2.07, 13.0], [-0.2, 7.9, 13.15], [-0.2, 0.61, 13.41], [-6.91, 15.31, 13.62], [2.12, 4.02, 13.66], [-7.96, 10.41, 13.69], [-8.13, 12.02, 13.89], [2.76, 8.21, 14.21], [-0.57, 3.07, 14.28], [0.48, 4.92, 14.8], [-9.87, 9.1, 14.8], [-2.05, 7.25, 15.31], [-7.59, 12.39, 15.38], [2.22, 7.84, 15.7], [2.38, 6.23, 15.9], [0.64, 8.2, 15.93], [-5.43, 11.13, 15.97], [-1.68, 4.79, 16.18], [1.28, 3.72, 16.44], [-2.22, 6.27, 16.61], [-5.79, 8.72, 16.77], [-6.75, 14.65, 17.03], [3.43, 4.86, 17.24], [-10.22, 9.61, 17.28], [-3.79, 10.59, 17.31], [0.74, 2.61, 17.51], [-6.48, 11.61, 17.83], [-1.35, 6.75, 17.9], [-8.83, 8.36, 18.42], [-4.39, 8.36, 18.42], [3.08, 6.75, 18.93], [0.91, 3.25, 19.0], [-6.65, 10.97, 19.32], [-8.22, 10.59, 19.52], [-5.79, 9.61, 19.55], [-1.0, 4.86, 19.59], [0.64, 6.29, 19.8], [-10.17, 8.68, 20.16], [2.21, 6.27, 20.23], [-6.09, 12.11, 20.34], [2.76, 4.79, 20.66], [-9.87, 11.08, 20.86], [5.11, 8.17, 20.96], [-2.11, 6.2, 20.9], [-2.21, 7.8, 21.19], [-0.22, 3.99, 21.43], [2.39, 7.19, 21.61], [-5.44, 9.16, 22.07], [-6.98, 13.23, 21.93], [-7.85, 11.28, 22.41], [-1.66, 8.08, 22.7], [-0.7, 3.85, 22.97], [-0.6, 2.22, 23.3], [-5.29, 12.09, 22.98], [0.99, 6.86, 23.44], [-7.57, 8.88, 23.47], [4.42, 8.05, 23.83], [-8.08, 10.41, 23.8], [0.11, 4.82, 23.95], [-9.66, 10.53, 24.07], [0.58, 0.85, 24.42], [-6.82, 13.92, 24.4], [2.54, 6.46, 24.78], [4.11, 6.86, 24.91], [-7.19, 11.0, 25.02], [-5.63, 12.36, 25.16], [4.62, 7.27, 26.39], [-4.19, 13.02, 7.21], [-3.45, 4.82, 7.93], [1.14, 11.58, 8.17], [-3.69, 12.17, 8.49], [-3.14, 10.66, 8.36], [-2.22, 3.7, 9.25], [-8.19, 7.05, 8.83], [1.23, 9.06, 9.08], [-4.37, 8.1, 9.33], [0.85, 10.59, 9.43], [-2.67, 13.06, 9.44], [-0.72, 10.73, 9.87], [-2.6, 9.36, 9.88], [-4.01, 5.55, 10.01], [-6.48, 6.4, 9.86], [-4.94, 6.91, 10.23], [-9.37, 7.37, 10.55], [1.65, 11.0, 10.81], [-2.78, 4.13, 11.4], [-1.34, 12.6, 11.12], [-2.89, 10.92, 11.61], [-5.05, 7.35, 11.8], [-9.6, 6.8, 12.07], [-2.31, 6.5, 12.27], [-2.86, 13.78, 12.31], [1.93, 9.03, 12.33], [-2.31, 2.07, 12.61], [-4.35, 4.6, 12.86], [-3.69, 10.43, 13.0], [-9.06, 7.9, 13.15], [-3.15, 8.97, 13.41], [-3.95, 6.95, 13.62], [-0.84, 12.38, 13.66], [0.91, 10.41, 13.69], [-5.17, 3.66, 13.89], [-6.11, 8.21, 14.21], [-3.53, 11.43, 14.28], [-2.48, 13.28, 14.8], [-1.0, 9.1, 14.8], [-5.0, 15.61, 15.31], [-4.63, 4.03, 15.38], [-6.65, 7.84, 15.7], [-6.48, 6.23, 15.9], [-8.22, 8.2, 15.93], [-2.48, 2.77, 15.97], [-4.63, 13.15, 16.18], [-1.68, 12.08, 16.44], [-5.17, 14.63, 16.61], [3.08, 8.72, 16.77], [-3.79, 6.29, 17.03], [-5.43, 4.86, 17.24], [-1.35, 9.61, 17.28], [-0.84, 2.23, 17.31], [-2.22, 10.97, 17.51], [-3.53, 3.25, 17.83], [-4.31, 15.11, 17.9], [0.04, 8.36, 18.42], [4.47, 8.36, 18.42], [-5.79, 6.75, 18.93], [-2.05, 11.61, 19.0], [2.22, 10.97, 19.32], [0.64, 10.59, 19.52], [3.08, 9.61, 19.55], [-3.95, 13.22, 19.59], [-8.22, 6.29, 19.8], [-1.33, 8.71, 20.14], [-6.66, 6.28, 20.19], [-3.19, 3.73, 20.4], [-6.1, 4.83, 20.67], [-0.99, 11.09, 20.86], [-3.78, 8.2, 21.0], [-4.99, 14.55, 20.99], [-5.15, 16.16, 21.2], [-3.05, 12.5, 21.46], [-6.55, 7.34, 21.43], [3.53, 9.17, 22.15], [-4.05, 4.93, 21.98], [0.88, 11.41, 22.55], [-10.55, 8.15, 22.72], [-3.63, 12.11, 22.92], [-3.29, 10.51, 23.12], [-2.32, 4.11, 23.18], [-8.11, 6.76, 23.04], [1.63, 9.1, 23.58], [-4.7, 8.19, 23.88], [0.87, 10.51, 23.93], [-3.2, 13.13, 24.07], [-0.63, 10.24, 24.43], [-2.4, 9.1, 24.39], [-3.85, 5.96, 24.72], [-6.31, 6.02, 23.8], [-5.24, 6.86, 24.69], [1.67, 11.3, 25.11], [-2.77, 4.33, 25.44], [-5.94, 7.21, 26.09], [0.42, 11.42, 49.58], [1.72, 9.33, 50.39], [2.87, 9.34, 47.98], [-1.48, 3.07, 47.82], [-0.03, 7.24, 45.64], [1.51, 9.33, 45.69], [2.91, 9.32, 43.46], [4.44, 7.23, 43.46], [-0.05, 7.23, 41.25], [1.48, 9.32, 41.25], [2.91, 9.32, 39.04], [4.44, 7.23, 39.04], [-0.05, 7.23, 36.84], [1.48, 9.32, 36.83], [2.91, 9.32, 34.63], [4.44, 7.23, 34.63], [-0.01, 7.24, 32.47], [1.5, 9.34, 32.42], [2.8, 9.29, 30.09], [4.37, 7.22, 30.17], [0.41, 7.19, 28.49], [1.67, 9.3, 27.68], [-5.49, 15.6, 49.58], [-4.19, 13.51, 50.39], [-3.04, 13.52, 47.98], [-7.39, 7.25, 47.82], [-5.94, 11.42, 45.64], [-4.41, 13.51, 45.69], [-3.0, 13.5, 43.46], [-1.47, 11.41, 43.46], [-5.96, 11.41, 41.25], [-4.43, 13.5, 41.25], [-3.0, 13.5, 39.04], [-1.47, 11.41, 39.04], [-5.96, 11.41, 36.84], [-4.43, 13.5, 36.83], [-3.0, 13.5, 34.63], [-1.47, 11.41, 34.63], [-5.97, 11.43, 32.41], [-4.42, 13.53, 32.41], [-3.02, 13.64, 30.16], [-1.52, 11.49, 30.32], [-5.51, 11.49, 28.62], [-4.31, 13.66, 27.87], [-5.49, 7.24, 49.58], [-4.19, 5.15, 50.39], [-3.04, 5.16, 47.98], [-1.48, 7.25, 47.82], [-0.03, 11.42, 45.64], [-4.41, 5.15, 45.69], [-3.0, 5.14, 43.46], [-1.47, 3.05, 43.46], [-0.05, 11.41, 41.25], [-4.43, 5.14, 41.25], [-3.0, 5.14, 39.04], [-1.47, 3.05, 39.04], [-0.05, 11.41, 36.84], [-4.43, 5.14, 36.83], [-3.0, 5.14, 34.63], [-1.47, 3.05, 34.63], [-0.02, 11.43, 32.46], [-4.44, 5.19, 32.46], [-2.92, 5.13, 30.33], [-1.49, 2.98, 30.34], [0.37, 11.31, 28.57], [-4.2, 5.08, 28.1], [0.42, 3.06, 49.58], [-10.1, 9.33, 50.39], [-8.95, 9.34, 47.98], [-7.39, 11.43, 47.82], [-5.94, 15.6, 45.64], [-10.32, 9.33, 45.69], [-8.91, 9.32, 43.46], [-7.38, 7.23, 43.46], [-5.96, 15.59, 41.25], [-10.34, 9.32, 41.25], [-8.91, 9.32, 39.04], [-7.38, 7.23, 39.04], [-5.96, 15.59, 36.84], [-10.34, 9.32, 36.83], [-8.91, 9.32, 34.63], [-7.38, 7.23, 34.63], [-6.01, 15.59, 32.37], [-10.3, 9.27, 32.39], [-8.98, 9.24, 30.07], [-7.27, 7.28, 30.02], [-6.09, 15.65, 27.89], [-10.24, 9.27, 27.75], [-5.49, 11.42, 49.58], [-4.19, 9.33, 50.39], [-3.04, 9.34, 47.98], [-1.48, 11.43, 47.82], [-5.94, 7.24, 45.64], [-4.41, 9.33, 45.69], [-3.0, 9.32, 43.46], [-1.47, 7.23, 43.46], [-5.96, 7.23, 41.25], [-4.43, 9.32, 41.25], [-3.0, 9.32, 39.04], [-1.47, 7.23, 39.04], [-5.96, 7.23, 36.84], [-4.43, 9.32, 36.83], [-3.0, 9.32, 34.63], [-1.47, 7.23, 34.63], [-6.01, 7.27, 32.35], [-4.43, 9.34, 32.42], [-3.02, 9.37, 30.19], [-1.46, 7.27, 30.3], [-5.51, 7.34, 27.87], [-4.07, 9.5, 27.82], [0.42, 7.24, 49.58], [1.72, 5.15, 50.39], [2.87, 5.16, 47.98], [4.43, 7.25, 47.82], [-0.03, 3.06, 45.64], [1.51, 5.15, 45.69], [2.91, 5.14, 43.46], [-7.38, 11.41, 43.46], [-0.05, 3.06, 41.25], [1.48, 5.14, 41.25], [2.91, 5.14, 39.04], [-7.38, 11.41, 39.04], [-0.05, 3.06, 36.84], [1.48, 5.14, 36.83], [2.91, 5.14, 34.63], [-7.38, 11.41, 34.63], [0.01, 3.01, 32.47], [1.5, 5.13, 32.4], [2.78, 5.15, 30.04], [-7.5, 11.4, 30.27], [0.37, 3.03, 28.53], [1.62, 5.08, 27.63]], "relaxed_positions_A": [[-1.24, 4.66, 7.21], [-6.41, 13.18, 7.93], [-7.72, 11.58, 8.17], [-0.74, 3.81, 8.49], [-0.19, 2.3, 8.36], [-5.17, 12.06, 9.25], [0.67, 7.05, 8.83], [-7.64, 9.06, 9.08], [4.49, 8.1, 9.33], [-8.01, 10.59, 9.43], [0.28, 4.7, 9.44], [-9.59, 10.73, 9.87], [0.36, 1.0, 9.88], [-6.96, 13.91, 10.01], [2.39, 6.4, 9.86], [3.93, 6.91, 10.23], [-0.51, 7.37, 10.55], [-7.22, 11.0, 10.81], [-5.74, 12.49, 11.4], [1.61, 4.24, 11.12], [0.07, 2.56, 11.61], [3.82, 7.35, 11.8], [-0.73, 6.8, 12.07], [-5.27, 14.86, 12.27], [0.09, 5.42, 12.31], [-6.94, 9.03, 12.33], [-5.26, 10.43, 12.61], [-7.31, 12.96, 12.86], [-0.73, 2.07, 13.0], [-0.2, 7.9, 13.15], [-0.2, 0.61, 13.41], [-6.91, 15.31, 13.62], [2.12, 4.02, 13.66], [-7.96, 10.41, 13.69], [-8.13, 12.02, 13.89], [2.76, 8.21, 14.21], [-0.57, 3.07, 14.28], [0.48, 4.92, 14.8], [-9.87, 9.1, 14.8], [-2.05, 7.25, 15.31], [-7.59, 12.39, 15.38], [2.22, 7.84, 15.7], [2.38, 6.23, 15.9], [0.64, 8.2, 15.93], [-5.43, 11.13, 15.97], [-1.68, 4.79, 16.18], [1.28, 3.72, 16.44], [-2.22, 6.27, 16.61], [-5.79, 8.72, 16.77], [-6.75, 14.65, 17.03], [3.43, 4.86, 17.24], [-10.22, 9.61, 17.28], [-3.79, 10.59, 17.31], [0.74, 2.61, 17.51], [-6.48, 11.61, 17.83], [-1.35, 6.75, 17.9], [-8.83, 8.36, 18.42], [-4.39, 8.36, 18.42], [3.08, 6.75, 18.93], [0.91, 3.25, 19.0], [-6.65, 10.97, 19.32], [-8.22, 10.59, 19.52], [-5.79, 9.61, 19.55], [-1.0, 4.86, 19.59], [0.64, 6.29, 19.8], [-10.19, 8.68, 20.09], [2.21, 6.27, 20.24], [-6.11, 12.13, 20.33], [2.75, 4.8, 20.68], [-9.87, 11.1, 20.87], [5.11, 8.17, 20.93], [-2.11, 6.2, 20.87], [-2.21, 7.8, 21.15], [-0.25, 3.92, 21.38], [2.36, 7.22, 21.61], [-5.42, 9.18, 22.08], [-6.95, 13.21, 21.99], [-7.83, 11.28, 22.42], [-1.65, 8.07, 22.66], [-0.7, 3.85, 22.95], [-0.58, 2.24, 23.34], [-5.27, 12.05, 22.94], [1.04, 6.91, 23.49], [-7.53, 8.89, 23.49], [4.49, 7.98, 23.74], [-8.06, 10.42, 23.82], [0.19, 4.86, 23.82], [-9.64, 10.53, 24.08], [0.61, 0.83, 24.4], [-6.65, 13.92, 24.44], [2.65, 6.35, 24.67], [4.19, 6.83, 24.87], [-7.18, 11.03, 25.04], [-5.51, 12.29, 25.19], [4.62, 7.36, 26.33], [-4.19, 13.02, 7.21], [-3.45, 4.82, 7.93], [1.14, 11.58, 8.17], [-3.69, 12.17, 8.49], [-3.14, 10.66, 8.36], [-2.22, 3.7, 9.25], [-8.19, 7.05, 8.83], [1.23, 9.06, 9.08], [-4.37, 8.1, 9.33], [0.85, 10.59, 9.43], [-2.67, 13.06, 9.44], [-0.72, 10.73, 9.87], [-2.6, 9.36, 9.88], [-4.01, 5.55, 10.01], [-6.48, 6.4, 9.86], [-4.94, 6.91, 10.23], [-9.37, 7.37, 10.55], [1.65, 11.0, 10.81], [-2.78, 4.13, 11.4], [-1.34, 12.6, 11.12], [-2.89, 10.92, 11.61], [-5.05, 7.35, 11.8], [-9.6, 6.8, 12.07], [-2.31, 6.5, 12.27], [-2.86, 13.78, 12.31], [1.93, 9.03, 12.33], [-2.31, 2.07, 12.61], [-4.35, 4.6, 12.86], [-3.69, 10.43, 13.0], [-9.06, 7.9, 13.15], [-3.15, 8.97, 13.41], [-3.95, 6.95, 13.62], [-0.84, 12.38, 13.66], [0.91, 10.41, 13.69], [-5.17, 3.66, 13.89], [-6.11, 8.21, 14.21], [-3.53, 11.43, 14.28], [-2.48, 13.28, 14.8], [-1.0, 9.1, 14.8], [-5.0, 15.61, 15.31], [-4.63, 4.03, 15.38], [-6.65, 7.84, 15.7], [-6.48, 6.23, 15.9], [-8.22, 8.2, 15.93], [-2.48, 2.77, 15.97], [-4.63, 13.15, 16.18], [-1.68, 12.08, 16.44], [-5.17, 14.63, 16.61], [3.08, 8.72, 16.77], [-3.79, 6.29, 17.03], [-5.43, 4.86, 17.24], [-1.35, 9.61, 17.28], [-0.84, 2.23, 17.31], [-2.22, 10.97, 17.51], [-3.53, 3.25, 17.83], [-4.31, 15.11, 17.9], [0.04, 8.36, 18.42], [4.47, 8.36, 18.42], [-5.79, 6.75, 18.93], [-2.05, 11.61, 19.0], [2.22, 10.97, 19.32], [0.64, 10.59, 19.52], [3.08, 9.61, 19.55], [-3.95, 13.22, 19.59], [-8.22, 6.29, 19.8], [-1.35, 8.7, 20.09], [-6.66, 6.27, 20.2], [-3.19, 3.74, 20.38], [-6.11, 4.82, 20.67], [-0.97, 11.12, 20.87], [-3.79, 8.19, 20.97], [-4.98, 14.55, 20.98], [-5.14, 16.16, 21.17], [-3.03, 12.5, 21.44], [-6.57, 7.35, 21.44], [3.57, 9.19, 22.17], [-3.98, 4.9, 22.03], [0.93, 11.37, 22.5], [-10.5, 8.2, 22.65], [-3.61, 12.09, 22.9], [-3.26, 10.49, 23.09], [-2.31, 4.11, 23.18], [-8.04, 6.77, 23.09], [1.78, 9.16, 23.68], [-4.68, 8.21, 23.86], [0.91, 10.54, 23.93], [-3.18, 13.09, 24.06], [-0.6, 10.16, 24.34], [-2.38, 9.05, 24.37], [-3.77, 6.06, 24.81], [-6.21, 6.0, 23.76], [-5.2, 6.87, 24.69], [1.54, 11.46, 25.11], [-2.85, 4.37, 25.64], [-6.02, 7.23, 26.03], [0.36, 11.45, 49.52], [1.66, 9.36, 50.33], [2.81, 9.37, 47.93], [-1.54, 3.1, 47.76], [-0.09, 7.28, 45.58], [1.45, 9.37, 45.63], [2.85, 9.36, 43.4], [4.38, 7.27, 43.4], [-0.11, 7.27, 41.19], [1.42, 9.36, 41.19], [2.85, 9.36, 38.99], [4.38, 7.27, 38.99], [-0.11, 7.27, 36.78], [1.42, 9.36, 36.78], [2.85, 9.36, 34.57], [4.38, 7.27, 34.57], [-0.08, 7.28, 32.41], [1.44, 9.38, 32.35], [2.76, 9.32, 30.07], [4.34, 7.27, 30.11], [0.42, 7.21, 28.44], [1.68, 9.33, 27.6], [-5.55, 15.63, 49.52], [-4.25, 13.54, 50.33], [-3.1, 13.55, 47.93], [-7.45, 7.28, 47.76], [-6.0, 11.46, 45.58], [-4.47, 13.55, 45.63], [-3.06, 13.54, 43.4], [-1.53, 11.45, 43.4], [-6.02, 11.45, 41.19], [-4.49, 13.54, 41.19], [-3.06, 13.54, 38.99], [-1.53, 11.45, 38.99], [-6.02, 11.45, 36.78], [-4.49, 13.54, 36.78], [-3.06, 13.54, 34.57], [-1.53, 11.45, 34.57], [-6.01, 11.46, 32.38], [-4.48, 13.57, 32.35], [-3.07, 13.66, 30.12], [-1.59, 11.49, 30.27], [-5.59, 11.54, 28.56], [-4.36, 13.72, 27.81], [-5.55, 7.27, 49.52], [-4.25, 5.18, 50.33], [-3.1, 5.19, 47.93], [-1.54, 7.28, 47.76], [-0.09, 11.46, 45.58], [-4.47, 5.19, 45.63], [-3.06, 5.18, 43.4], [-1.53, 3.09, 43.4], [-0.11, 11.45, 41.19], [-4.49, 5.18, 41.19], [-3.06, 5.18, 38.99], [-1.53, 3.09, 38.99], [-0.11, 11.45, 36.78], [-4.49, 5.18, 36.78], [-3.06, 5.18, 34.57], [-1.53, 3.09, 34.57], [-0.08, 11.47, 32.41], [-4.48, 5.22, 32.39], [-2.96, 5.15, 30.26], [-1.52, 3.01, 30.24], [0.24, 11.27, 28.47], [-4.39, 5.11, 28.1], [0.36, 3.09, 49.52], [-10.16, 9.36, 50.33], [-9.01, 9.37, 47.93], [-7.45, 11.46, 47.76], [-6.0, 15.64, 45.58], [-10.38, 9.37, 45.63], [-8.97, 9.36, 43.4], [-7.44, 7.27, 43.4], [-6.02, 15.63, 41.19], [-10.4, 9.36, 41.19], [-8.97, 9.36, 38.99], [-7.44, 7.27, 38.99], [-6.02, 15.63, 36.78], [-10.4, 9.36, 36.78], [-8.97, 9.36, 34.57], [-7.44, 7.27, 34.57], [-6.06, 15.64, 32.33], [-10.37, 9.32, 32.34], [-9.04, 9.28, 30.05], [-7.33, 7.31, 29.96], [-6.11, 15.71, 27.85], [-10.23, 9.31, 27.69], [-5.55, 11.45, 49.52], [-4.25, 9.36, 50.33], [-3.1, 9.37, 47.93], [-1.54, 11.46, 47.76], [-6.0, 7.28, 45.58], [-4.47, 9.37, 45.63], [-3.06, 9.36, 43.4], [-1.53, 7.27, 43.4], [-6.02, 7.27, 41.19], [-4.49, 9.36, 41.19], [-3.06, 9.36, 38.99], [-1.53, 7.27, 38.99], [-6.02, 7.27, 36.78], [-4.49, 9.36, 36.78], [-3.06, 9.36, 34.57], [-1.53, 7.27, 34.57], [-6.07, 7.29, 32.3], [-4.5, 9.35, 32.35], [-3.09, 9.39, 30.13], [-1.5, 7.3, 30.2], [-5.63, 7.42, 27.81], [-4.15, 9.56, 27.72], [0.36, 7.27, 49.52], [1.66, 5.18, 50.33], [2.81, 5.19, 47.93], [4.37, 7.28, 47.76], [-0.09, 3.1, 45.58], [1.45, 5.19, 45.63], [2.85, 5.18, 43.4], [-7.44, 11.45, 43.4], [-0.11, 3.09, 41.19], [1.42, 5.18, 41.19], [2.85, 5.18, 38.99], [-7.44, 11.45, 38.99], [-0.11, 3.09, 36.78], [1.42, 5.18, 36.78], [2.85, 5.18, 34.57], [-7.44, 11.45, 34.57], [-0.06, 3.05, 32.41], [1.43, 5.18, 32.34], [2.76, 5.2, 30.06], [-7.54, 11.43, 30.24], [0.36, 3.09, 28.44], [1.69, 5.12, 27.59]], "largest_force_eV_per_A": 0.051}, "notes_on_the_results": {"warnings": ["Bi₄Si₃O₁₂'s bare levels, and so the dipole, are those of its partly filled plane, and may be far from a real surface's. So may the line-up, where the crystals hardly bond.", "Alone, the slab of Bi₄Si₃O₁₂ has rearranged, moving an atom of O by 1.2 Å. Its bare levels are that slab's, and the work is measured against it.", "The comparison with measurements had no search of the whole zone, and took every spin–orbit shift from r²SCAN, so it doesn't test how the edges of Bi₄Si₃O₁₂ are found here."]}, "run_times": ["structure search with the learned potential PET-MAD and D3 (322 atoms): 913 s on 16 vCPUs (Intel Xeon).", "r²SCAN+rVV10 potentials and edges of a bulk crystal in our DFT code, 2 runs (2 to 38 atoms): 4 to 25 s each on 16 vCPUs (AMD EPYC).", "HSE06 band edges of a bulk crystal in our DFT code (38 atoms): 42 s on 60 vCPUs (AMD EPYC).", "HSE06 band edges of a bulk crystal in our DFT code (2 atoms): 8 s on 16 vCPUs (AMD EPYC).", "r²SCAN+rVV10 relaxation of a slab in our DFT code (322 atoms): 2,237 s on 60 vCPUs (Intel Xeon).", "r²SCAN+rVV10 single point of a slab in our DFT code (322 atoms): 636 s on 60 vCPUs (Intel Xeon).", "r²SCAN+rVV10 relaxation of a slab in our DFT code, 2 runs (132 to 190 atoms): 185 to 305 s each on 16 vCPUs (AMD EPYC, Intel Xeon).", "r²SCAN+rVV10 single point of a slab in our DFT code, 2 runs (132 to 190 atoms): 89 to 267 s each on 16 vCPUs (AMD EPYC, Intel Xeon).", "HSE06 band edges of Bi₄Si₃O₁₂, at listed points and over the zone, in our DFT code (38 atoms): 83 s on 16 vCPUs (Intel Xeon).", "HSE06 band edges of Bi₄Si₃O₁₂ over the zone, without and with spin–orbit coupling, each started from r²SCAN, in our DFT code (38 atoms): 3,776 s on 16 vCPUs (Intel Xeon).", "HSE06 band edges of GaSb, at listed points and over the zone, in our DFT code (2 atoms): 11 s on 16 vCPUs (AMD EPYC)."]}